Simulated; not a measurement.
{"property": "how strain changes a point defect's energies", "host": "rock-salt MgO", "formula": "MgO", "defect": "F on a site of O paired with N on a site of O", "symbol": "F_O–N_O", "method": "Plane-wave PAW DFT, in a supercell of 160 sites with one k-point away from Γ, Gaussian smearing of 0.01 eV and no symmetry, at 0 K and without vibrations, dispersion or spin–orbit coupling. Each charge starts from its own lowest site, structure and spin, which a search of many sites, rebonded shapes and random moves had found in r²SCAN and HSE06, without strain and with an older build. HSE06 relaxed the atoms to 0.005 eV/Å without strain, and to 0.01 at each strain of the series. DD-r²SCAN and r²SCAN each moved the atoms again, without strain. Each method has its own lattice and elastic constants, and its cutoff's middle is 510 eV in HSE06, 570 eV in DD-r²SCAN and 570 eV in r²SCAN. DD-r²SCAN is a dielectric-dependent global hybrid on r²SCAN, whose 33.3% of exact exchange is the inverse of r²SCAN's optical permittivity. G₀W₀ gives only the slope of the host's gap, on r²SCAN's orbitals and lattice and among 6×6×6 k-points. Each relaxed cell was searched for lower electronic states, with an open shell's net spin held. A strained one starts from the unstrained structure and magnetic order, so another form may come lower under strain. Dipoles come from the stress less the perfect supercell's, averaged over the defect's own symmetry. Charged formation energies have Kumagai and Oba's correction, with r²SCAN's static permittivity and its slope in the strain. Their dipoles take the band edge's own slope, in place of the program's estimated offset.", "known_error": "Against measurements, and as a share of their mean size, HSE06 missed the volumes of 12 dopants in Si, Ge, GaAs and diamond by 20% on average, the pressure shifts of 16 levels in Si, Ge, GaAs and InP by 19%, and the traceless dipoles of 6 defects in Si and diamond by 26%, with every clear sign right. Most of those levels' shifts are largely the band's own. No other host was checked, and so no oxide or nitride.", "definitions": "Strain and stress are positive in tension. The conventional cell's a lies along x and its b in the plane of x and y, and tensors are listed as xx, yy, zz, yz, xz and xy. The elastic dipole is minus the formation energy's slope in the strain, with the atoms' chemical potentials fixed. The relaxation volume is that energy's slope in the pressure, where 1 Å³ is 6.24 meV/GPa. It's the crystal's change of volume at a fixed number of sites. An atom's listed neighbours are only its nearest, and may leave out bonds that are over about a tenth longer. A charged defect's values depend on where its electrons go, and have the Fermi level tied to the valence band's top unless they name the conduction band. Where a strain splits either edge, dipoles and slopes take its mean, while the series takes the highest valence state and the lowest conduction one. Under biaxial strain the crystal is a film on the named plane with a free face, and under uniaxial stress a bar along the named direction with free sides, both by linear elasticity. Slopes are for the printed orientation under each equivalent plane or direction. The series takes at each sign the one that lowers the energy most, as if the defect could turn. Each charge is oriented and turned by itself, so the difference of two charges' printed slopes needn't be a level's.", "notes": ["At the charge +2: In the search this pair lay above its separated parts at every Fermi level, so it isn't bound, and would last only while they can't move.", "By the search it can also take the charge +4, at which it wasn't strained.", "All the methods share a supercell and k-point that needn't have the host's symmetry. Where an unpaired electron has nearly equal orbitals to choose from, that can pick one or turn the dipole."], "host_crystal": {"space_group": "Fm-3m", "a_b_c_Å": {"HSE06": [4.202, 4.202, 4.202], "DD-r²SCAN": [4.166, 4.166, 4.166], "r²SCAN": [4.204, 4.204, 4.204]}, "volume_per_atom_Å3": {"HSE06": 9.27, "DD-r²SCAN": 9.04, "r²SCAN": 9.29}, "bulk_modulus_GPa": {"HSE06": 167, "DD-r²SCAN": 181, "r²SCAN": 167}, "elastic_constants_in_HSE06_GPa": {"C11": 306, "C12": 97, "C44": 155}, "band_gap_eV": {"HSE06": 6.55, "DD-r²SCAN": 8.94, "r²SCAN": 5.69}, "gap_under_pressure_meV_per_GPa": {"HSE06": 64.5, "DD-r²SCAN": 64.7, "r²SCAN": 61.2, "G₀W₀": 73.0}, "dipole_to_add_per_unit_charge_for_the_conduction_band_in_HSE06_eV": [10.8, 10.8, 10.8, 0.0, 0.0, 0.0]}, "states": [{"charge": 2, "net_spin_μB": 2, "structure_in_HSE06": {"point_group_within_0.04_Å": "mm2", "in_words": "One F has 6 Mg at 2.19 to 2.21 Å, and lies on a site of O, which in the perfect crystal has 6 neighbours at a mean 2.10 Å. One N has 6 Mg at 2.19 to 2.25 Å, and lies on a site of O, which in the perfect crystal has 6 neighbours at a mean 2.10 Å. The largest moments, in μB, are 1.36 on N.", "nearest_atoms_Å": ["F 1.04 0.00 -1.04", "N -1.04 0.00 1.04", "Mg -1.15 0.01 -1.14", "Mg 1.14 0.01 1.15", "Mg 3.25 0.00 -1.04", "Mg 1.04 0.00 -3.25", "Mg 1.03 -2.21 -1.03", "Mg 1.03 2.21 -1.03", "Mg -1.08 -2.24 1.08", "Mg -3.28 -0.01 1.12", "Mg -1.12 -0.01 3.28", "Mg -1.07 2.25 1.07"]}, "Bader_charges_and_volumes_in_HSE06": "F -0.96 e and 12.3 Å³; N -1.14 e and 14.7 Å³; the perfect host's Mg +1.74 e and 4.5 Å³; the perfect host's O -1.74 e and 14.1 Å³", "elastic_dipole_eV": {"HSE06": [7.7, 9.0, 7.7, 0.0, -2.5, 0.0], "DD-r²SCAN": [8.1, 9.5, 8.1, 0.0, -2.6, 0.0], "r²SCAN": [7.5, 8.6, 7.5, 0.0, -2.6, 0.0]}, "relaxation_volume_Å3": {"HSE06": 7.8, "DD-r²SCAN": 7.6, "r²SCAN": 7.6}, "relaxation_volume_with_the_Fermi_level_at_the_conduction_band_Å3": {"HSE06": 28.5, "DD-r²SCAN": 28.3, "r²SCAN": 27.2}, "slopes_of_the_formation_energy": {"meV_per_%_of_biaxial_strain": {"(0 0 1), (1 0 0)": {"HSE06": -118, "DD-r²SCAN": -127, "r²SCAN": -115}, "(0 1 0)": {"HSE06": -97, "DD-r²SCAN": -105, "r²SCAN": -97}}, "meV_per_%_of_strain_under_uniaxial_stress": {"[1 1 0], [1 -1 0], [0 1 1], [0 1 -1]": {"HSE06": -56, "DD-r²SCAN": -60, "r²SCAN": -55}, "[1 0 -1]": {"HSE06": -72, "DD-r²SCAN": -77, "r²SCAN": -73}, "[1 0 1]": {"HSE06": -20, "DD-r²SCAN": -22, "r²SCAN": -19}}}}, {"charge": 1, "net_spin_μB": 1, "structure_in_HSE06": {"point_group_within_0.04_Å": "2", "in_words": "One N has 6 Mg at 2.10 to 2.17 Å, and lies on a site of O, which in the perfect crystal has 6 neighbours at a mean 2.10 Å. One F has 6 Mg at 2.17 to 2.25 Å, and lies on a site of O, which in the perfect crystal has 6 neighbours at a mean 2.10 Å. The largest moments, in μB, are 0.69 on N.", "nearest_atoms_Å": ["N 1.05 0.00 -1.05", "F -1.05 0.00 1.05", "Mg -1.04 -0.02 -1.20", "Mg 1.20 0.03 1.04", "Mg 3.21 0.02 -1.09", "Mg 1.10 -0.02 -3.21", "Mg 1.07 -2.17 -1.11", "Mg 1.10 2.17 -1.06", "Mg -3.22 0.00 1.02", "Mg -1.02 0.00 3.22", "Mg -1.02 -2.21 1.01", "Mg -1.01 2.21 1.02"]}, "Bader_charges_and_volumes_in_HSE06": "N -1.75 e and 15.6 Å³; F -0.97 e and 12.3 Å³", "elastic_dipole_eV": {"HSE06": [4.9, 6.0, 4.9, 1.5, 0.1, 1.5], "DD-r²SCAN": [5.1, 6.0, 5.1, 1.7, 0.0, 1.7], "r²SCAN": [5.0, 5.8, 5.0, 1.7, 0.0, 1.7]}, "relaxation_volume_Å3": {"HSE06": 5.1, "DD-r²SCAN": 4.8, "r²SCAN": 5.1}, "relaxation_volume_with_the_Fermi_level_at_the_conduction_band_Å3": {"HSE06": 15.4, "DD-r²SCAN": 15.2, "r²SCAN": 14.9}, "slopes_of_the_formation_energy": {"meV_per_%_of_biaxial_strain": {"(0 0 1), (1 0 0)": {"HSE06": -78, "DD-r²SCAN": -81, "r²SCAN": -77}, "(0 1 0)": {"HSE06": -60, "DD-r²SCAN": -66, "r²SCAN": -64}}, "meV_per_%_of_strain_under_uniaxial_stress": {"[1 1 0], [0 1 1]": {"HSE06": -53, "DD-r²SCAN": -56, "r²SCAN": -54}, "[1 -1 0], [0 1 -1]": {"HSE06": -22, "DD-r²SCAN": -19, "r²SCAN": -19}, "[1 0 -1]": {"HSE06": -28, "DD-r²SCAN": -31, "r²SCAN": -31}, "[1 0 1]": {"HSE06": -29, "DD-r²SCAN": -30, "r²SCAN": -30}}}}, {"charge": 0, "net_spin_μB": 0, "structure_in_HSE06": {"point_group_within_0.1_Å": "mm2", "in_words": "One N has 6 Mg at 2.04 to 2.08 Å, and lies on a site of O, which in the perfect crystal has 6 neighbours at a mean 2.10 Å. One F has 6 Mg at 2.14 to 2.28 Å, and lies on a site of O, which in the perfect crystal has 6 neighbours at a mean 2.10 Å.", "nearest_atoms_Å": ["N 1.07 0.00 -1.07", "F -1.07 0.00 1.07", "Mg 1.21 0.00 0.96", "Mg -0.96 0.00 -1.21", "Mg 1.09 2.06 -1.09", "Mg 1.09 -2.06 -1.09", "Mg 1.10 0.00 -3.15", "Mg 3.15 0.00 -1.10", "Mg -3.21 0.00 1.01", "Mg -1.01 0.00 3.21", "Mg -1.00 2.21 1.00", "Mg -1.00 -2.21 1.00"]}, "Bader_charges_and_volumes_in_HSE06": "N -2.41 e and 16.5 Å³; F -0.97 e and 12.3 Å³", "elastic_dipole_eV": {"HSE06": [5.4, 5.9, 5.4, 0.0, 0.1, 0.0], "DD-r²SCAN": [5.6, 6.1, 5.6, 0.0, 0.1, 0.0], "r²SCAN": [5.3, 5.8, 5.3, 0.0, 0.1, 0.0]}, "relaxation_volume_Å3": {"HSE06": 5.4, "DD-r²SCAN": 5.1, "r²SCAN": 5.3}, "slopes_of_the_formation_energy": {"meV_per_%_of_biaxial_strain": {"(0 0 1), (1 0 0)": {"HSE06": -79, "DD-r²SCAN": -84, "r²SCAN": -79}, "(0 1 0)": {"HSE06": -70, "DD-r²SCAN": -75, "r²SCAN": -70}}, "meV_per_%_of_strain_under_uniaxial_stress": {"[1 1 0], [1 -1 0], [0 1 1], [0 1 -1]": {"HSE06": -38, "DD-r²SCAN": -39, "r²SCAN": -37}, "[1 0 -1]": {"HSE06": -32, "DD-r²SCAN": -34, "r²SCAN": -32}, "[1 0 1]": {"HSE06": -34, "DD-r²SCAN": -37, "r²SCAN": -35}}}}], "levels": [{"transition": "(+2/+1)", "notes": ["In r²SCAN it lies outside the gap."], "above_the_valence_band_eV": {"HSE06": 0.61, "DD-r²SCAN": 1.62, "r²SCAN": -0.02}, "growth_of_its_distance_from_the_valence_band_meV_per_GPa": {"HSE06": -17, "DD-r²SCAN": -17, "r²SCAN": -16}, "growth_of_its_distance_from_the_conduction_band_meV_per_GPa": {"HSE06": 82, "DD-r²SCAN": 82, "r²SCAN": 77}}, {"transition": "(+1/0)", "above_the_valence_band_eV": {"HSE06": 1.99, "DD-r²SCAN": 3.25, "r²SCAN": 1.31}, "growth_of_its_distance_from_the_valence_band_meV_per_GPa": {"HSE06": 2, "DD-r²SCAN": 2, "r²SCAN": 1}, "growth_of_its_distance_from_the_conduction_band_meV_per_GPa": {"HSE06": 63, "DD-r²SCAN": 63, "r²SCAN": 60}}], "agreement_of_the_methods": "Each of the defect's volumes and slopes has 3 methods. Of the 24 that aren't close to zero, they agree on every sign, and their range is a median 6% of the largest size. They agree on the order of the charges' volumes.", "series_in_HSE06": {"hydrostatic_pressure": {"volume_change_%": [-1.5, 0.0, 1.5], "pressure_GPa": [2.59, 0.0, -2.42], "band_gap_eV": [6.718, 6.554, 6.395], "charge_+2": {"change_in_formation_energy_meV": [121, 0, -120], "the_same_at_the_conduction_band_meV": [448, 0, -439], "mean_distance_from_F_to_its_6_nearest_Mg_Å": [2.191, 2.204, 2.217], "mean_distance_from_N_to_its_6_nearest_Mg_Å": [2.212, 2.225, 2.238]}, "charge_+1": {"change_in_formation_energy_meV": [79, 0, -79], "the_same_at_the_conduction_band_meV": [243, 0, -238], "mean_distance_from_N_to_its_6_nearest_Mg_Å": [2.131, 2.143, 2.154], "mean_distance_from_F_to_its_6_nearest_Mg_Å": [2.196, 2.209, 2.222]}, "charge_0": {"change_in_formation_energy_meV": [84, 0, -84], "mean_distance_from_N_to_its_6_nearest_Mg_Å": [2.049, 2.058, 2.067], "mean_distance_from_F_to_its_6_nearest_Mg_Å": [2.195, 2.208, 2.222]}, "(+2/+1)_above_the_valence_band_eV": [0.572, 0.613, 0.655], "(+1/0)_above_the_valence_band_eV": [1.993, 1.989, 1.984]}, "biaxial_strain_on_(0 0 1)_unless_another_is_named": {"strain_%": [-2.0, -1.0, 0.0, 1.0, 2.0], "stress_GPa": [-7.76, -3.63, 0.0, 3.2, 6.02], "volume_change_per_unit_strain": 1.36, "band_gap_eV": [6.792, 6.671, 6.554, 6.392, 6.232], "rise_of_the_valence_top_beyond_its_mean_slope_meV": [51, 29, 0, 15, 28], "charge_+2": {"plane": ["(0 1 0)", "(0 1 0)", null, "(0 0 1)", "(0 0 1)"], "change_in_formation_energy_meV": [290, 151, 0, -89, -186], "the_same_at_the_conduction_band_meV": [765, 384, 0, -414, -831], "mean_distance_from_F_to_its_6_nearest_Mg_Å": [2.18, 2.192, 2.204, 2.217, 2.231], "mean_distance_from_N_to_its_6_nearest_Mg_Å": [2.201, 2.213, 2.225, 2.238, 2.253]}, "charge_+1": {"plane": ["(0 1 0)", "(0 1 0)", null, "(0 0 1)", "(0 0 1)"], "change_in_formation_energy_meV": [174, 89, 0, -64, -129], "the_same_at_the_conduction_band_meV": [412, 205, 0, -226, -452], "mean_distance_from_N_to_its_6_nearest_Mg_Å": [2.126, 2.134, 2.143, 2.154, 2.166], "mean_distance_from_F_to_its_6_nearest_Mg_Å": [2.186, 2.197, 2.209, 2.222, 2.235]}, "charge_0": {"plane": ["(0 1 0)", "(0 1 0)", null, "(0 0 1)", "(0 0 1)"], "change_in_formation_energy_meV": [137, 69, 0, -80, -161], "mean_distance_from_N_to_its_6_nearest_Mg_Å": [2.041, 2.05, 2.058, 2.066, 2.074], "mean_distance_from_F_to_its_6_nearest_Mg_Å": [2.185, 2.197, 2.208, 2.221, 2.234]}, "(+2/+1)_above_the_valence_band_eV": [0.497, 0.551, 0.613, 0.639, 0.67], "(+1/0)_above_the_valence_band_eV": [1.952, 1.969, 1.989, 1.972, 1.957]}, "uniaxial_stress_along_[1 1 0]_unless_another_is_named": {"strain_%": [-1.0, 0.0, 1.0], "stress_GPa": [-3.36, 0.0, 3.15], "volume_change_per_unit_strain": 0.65, "band_gap_eV": [6.59, 6.554, 6.438], "rise_of_the_valence_top_beyond_its_mean_slope_meV": [33, 0, 45], "charge_+2": {"direction": ["[1 0 1]", null, "[1 0 -1]"], "change_in_formation_energy_meV": [81, 0, 20], "the_same_at_the_conduction_band_meV": [152, 0, -213], "mean_distance_from_F_to_its_6_nearest_Mg_Å": [2.198, 2.204, 2.209], "mean_distance_from_N_to_its_6_nearest_Mg_Å": [2.219, 2.225, 2.23]}, "charge_+1": {"direction": ["[1 -1 0]", null, "[1 1 0]"], "change_in_formation_energy_meV": [40, 0, -17], "the_same_at_the_conduction_band_meV": [75, 0, -134], "mean_distance_from_N_to_its_6_nearest_Mg_Å": [2.137, 2.143, 2.147], "mean_distance_from_F_to_its_6_nearest_Mg_Å": [2.204, 2.209, 2.215]}, "charge_0": {"direction": ["[1 0 -1]", null, "[1 1 0]"], "change_in_formation_energy_meV": [32, 0, -38], "mean_distance_from_N_to_its_6_nearest_Mg_Å": [2.055, 2.058, 2.062], "mean_distance_from_F_to_its_6_nearest_Mg_Å": [2.203, 2.208, 2.214]}, "(+2/+1)_above_the_valence_band_eV": [0.572, 0.613, 0.576], "(+1/0)_above_the_valence_band_eV": [1.98, 1.989, 1.968]}}, "run_times": ["HSE06 relaxation and search for lower states of the perfect supercell, in the DFT code (160 atoms): 27 s on one H100.", "HSE06 relaxation and search for lower states, in the DFT code, 3 runs (160 atoms): 27 to 43 s each on one H100.", "HSE06 relaxations and searches for lower states under strain of the perfect supercell, in the DFT code (160 atoms): 40 s on one H100.", "HSE06 relaxations and searches for lower states under strain of the perfect supercell, in the DFT code, 6 runs (160 atoms): 38 to 82 s each on one H200.", "HSE06 relaxations and searches for lower states under strain, in the DFT code, 3 runs (160 atoms): 170 to 331 s each on one H100.", "DD-r²SCAN relaxation and search for lower states of the perfect supercell, in the DFT code (160 atoms): 33 s on one H200.", "DD-r²SCAN relaxation and search for lower states, in the DFT code, 3 runs (160 atoms): 58 to 83 s each on one H100.", "r²SCAN relaxation and search for lower states of the perfect supercell, in the DFT code (160 atoms): 104 s on 8 vCPUs (AMD EPYC).", "r²SCAN relaxation and search for lower states, in the DFT code, 3 runs (160 atoms): 250 to 1,013 s each on 8 vCPUs (AMD EPYC, Intel Xeon)."]}